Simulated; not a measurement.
{"film": "amorphous In–W oxide (In:W = 5:1)", "defect": "an oxygen vacancy", "series": "Oxygen vacancies in amorphous In–W oxide (In:W = 5:1), from site to site", "method": "Plane-wave PAW DFT in our DFT code, at the one k-point (¼, ¼, ¼) and at the film's own fixed lattice. r²SCAN found the structures, with the middle of a smooth cutoff at 330 eV in the searches and then at 540 eV. HSE06, DD-PBE0 and HISS are single points at those structures, at 510 eV. DD-PBE0 has 1/ε∞ = 0.258 of exact exchange, by the film's calculated ε∞, and HISS is a double range-separated hybrid. An even number of electrons was relaxed without spin, and then tested for a lower magnetic state in r²SCAN, but in the hybrids' single points only at saddles with a narrow gap, and where W has about a fifth or more of r²SCAN's highest filled level. \"HSE06, relaxed\" is no single point, but has each structure converged again in HSE06. At each charge DFT relaxed starting structures about the site, and for a full shell that stayed there a learned potential proposed more. The lowest form at the site was taken, which needn't be the lowest in the cell. Where hops were searched, it then settled, step by step, into any lower minimum that it reaches with its electrons kept, either over less than 0.2 eV or, if that minimum is no hop away, by a way no higher than its lowest hop. Values are for the settled form unless they say otherwise. No search was made for single electrons on one or two W ions, which r²SCAN may not hold. A vacancy lies at that O site of the perfect film which is left over when all O are matched to those by the least movement, so it can move while trapped electrons stay on some of the same metals. An ionised one often settles at another site, and its main level then includes that move. Annealing, which wasn't done, would let an ionised one find lower sites and the glass close up further about it, and so raise its levels. Where no other start held two electrons, some moved metals or an O by 1 to 3 Å to make room for them, and how fast such a form arises is unknown. A hop moves an O or H by over 1.5 Å to another site, or changes what an H is bonded to. It keeps any trapped electrons at every minimum and saddle on its way, and in r²SCAN has a barrier back of at least 0.15 eV. Its barrier is r²SCAN's highest saddle over the start, with no zero-point energy or correction for images. Where it has several, those within 0.1 eV of that one were tested too, and some lower ones, as where its prefactor is large. Its rate adds the waiting time over any of them that lengthens the wait by a quarter or more in some method. An untested one may still be the slowest. A rate is along that one way, and counts no time in any minimum but the start. A hop's end may fall further. A single hop may be undone, so these aren't the activation energies of diffusion. Climbing-image nudged elastic bands (NEBs) ran towards the likeliest neighbouring minima. A saddle was sought at each hump, and any that converged was relaxed down both sides, until saddles, or NEBs with no hump, joined the two ends, or a few rounds had run. The lowest hops found are given, with each sort of end in turn. Rates are from harmonic transition-state theory with quantum modes and no thermal expansion, times Skodje and Truhlar's tunnelling factor for a parabolic barrier. A prefactor is one saddle's rate divided by exp(−barrier/kT), so it includes the zero-point energy, which the barrier leaves out. Every method's rate has r²SCAN's prefactor, in which any other mode within 15 cm⁻¹ of zero counts as 15. The modes are the whole cell's, at the lower cutoff. Structures and charges are r²SCAN's. A metal counts as bonded to O and to H within 2.65 and 2.45 Å for In and 2.55 and 2.25 Å for W. A bond to O is broken or made if it passes that by 0.15 Å on both sides. Coordinates are in Å from the O, the vacant site, the H or the middle of two H.", "film's_making": "The film is modelled by 6 cubic and periodic cells of 165 atoms, with no surface and no hydrogen of their own. They're fully oxidised (In at +3, W at +6), so no cation dopes them, and they have no carriers. A learned potential cooled each from a melt, at 30 K/ps from 1,900 to 700 K, at no pressure. Its cations began mixed at random, and cells so small can't show whether they would separate. r²SCAN relaxed the cells to zero pressure, though a cube keeps a shear stress, mostly of 1 to 2 GPa, and aged them: it put a vacancy (neutral, and +2) or a proton at each O, or a hydride beside each metal atom, relaxed, undid that and relaxed again, and kept forms that were over 0.04 eV lower with no O–O or metal–metal bond. A wider search can still find lower ones. A sputtered or ALD film isn't made so, and its structure may differ.", "known_errors": "A random sample of defects was repeated, across some tens of amorphous oxides of In or Sn with various other cations. At the same structures, 55 r²SCAN barriers differed in VASP by 0.04 eV (root mean square; 5% of their mean). Against the RPA at the same structures, 227 barriers differed by 14% of their mean in r²SCAN, 8% in HSE06, 7% in DD-PBE0 and 18% in HISS (root mean squares). On average r²SCAN's were 7% lower, and HISS's 7% higher. The following tests are of the same methods in amorphous In–Ga–Zn oxides, and not in this film. At 34 sites r²SCAN's search was repeated with twice the effort and another seed. Of their 50 lowest barriers, 37 stayed within 0.05 eV. The rest moved by a median of 24%, and three several-fold, mostly as the defect began in another form. At the full cutoff and with opposite finite differences, 12 hops' r²SCAN prefactors moved by 0.08 of a decade (root mean square; 20%), but the harmonic approximation itself wasn't tested. Converged again in cells eight times as large, in r²SCAN at the lower cutoff, 61 barriers moved by 0.10 eV (root mean square; 12% of their mean), and most where the defect rearranges the film widely. Nine more had saddles whose filled level lay over r²SCAN's conduction edge or within 0.3 eV of it, and at least four of those ionised. Even with their electrons kept at the defect, the nine fell by 25% on average (17% in HSE06 at those structures), and two by over 75%. ", "lab_check": "Nothing that this method gives for defects in this film has been checked against measurements. Against six measured amorphous oxides with Sn or Mg, HSE06's gaps were on average 31% too narrow, and HISS's and DD-PBE0's 12 and 15% off (root mean squares). What follows is of the same method in oxides of In, Ga and Zn alone. We found no measured barrier or rate that is known to be this defect's, so these values are unchecked. Models of films' anneals and transistors' drift that were built on like calculations have missed their tests against measurements.", "cell": {"atoms": "In50 W10 O105", "side_Å": 13.17, "film's_density_g/cm³": 6.73}, "site": "cell 6, site 117 (In2W), an O that was chosen at random, apart from its cell's others", "charges": [{"charge": "+2", "start": {"vacant_O_site_in_the_perfect_film,_which_isn't_the_chosen_one": {"its_metals_(and_how_many_O_each_has)": "In at 2.09 Å (5 O), In at 2.10 Å (6 O), In at 2.12 Å (6 O)", "Bader_charge_e": -1.27, "electron's_potential_energy_over_the_mean_at_O_eV": 0.98}}, "search": "19 relaxations at neighbouring places, 19 NEBs and 19 saddles", "hops": [{"hop": "the vacancy moves", "saddles_on_the_way": 2, "film's_change": {"furthest_move": "O by 1.88 Å", "move_over_0.5_Å": "6 O and 1 In", "bonds_broken": "2 In–O and 1 W–O", "bonds_made": "4 In–O and 1 W–O"}, "saddle": {"its_unstable_mode_moves_most": "O", "moving_O's_metals": "W at 1.85 Å (6 O), In at 2.13 Å (5 O)", "atoms_within_3.5_Å_of_the_moving_O_xyz": "O 0.00 0.00 0.00; W -0.46 -0.80 -1.60; In 0.17 2.09 -0.39; O 0.44 0.91 -2.20; O -1.04 1.93 1.41; O 1.35 -1.86 -1.41; O -1.25 -2.32 -0.77; O -2.12 -0.13 -1.90; O 1.20 -2.11 1.51; O -1.75 -0.59 2.31; W -2.46 0.85 1.62; In 2.77 -1.47 0.08", "imaginary_wavenumber_cm⁻¹": 51}, "end": {"metals_about_the_emptied_site": "InW"}, "end_over_the_start_eV": {"r²SCAN": 0.11, "HSE06": 0.12, "DD-PBE0": 0.12, "HISS": 0.06, "HSE06, relaxed": 0.11}, "barrier_eV": {"r²SCAN": 0.34, "HSE06": 0.36, "DD-PBE0": 0.36, "HISS": 0.37, "HSE06, relaxed": 0.34}, "barrier's_range_across_methods": {"eV": 0.03, "percent_of_their_mean": 8}, "zero-point_change_eV": 0.0, "rates": {"100 °C": {"prefactor_THz": 0.67, "log10_of_the_rate_per_second": {"r²SCAN": 7.2, "HSE06": 7.0, "DD-PBE0": 7.0, "HISS": 6.8, "HSE06, relaxed": 7.2}, "range_in_decades": 0.4}, "250 °C": {"prefactor_THz": 0.66, "log10_of_the_rate_per_second": {"r²SCAN": 8.5, "HSE06": 8.4, "DD-PBE0": 8.4, "HISS": 8.2, "HSE06, relaxed": 8.5}, "range_in_decades": 0.3}, "400 °C": {"prefactor_THz": 0.66, "log10_of_the_rate_per_second": {"r²SCAN": 9.3, "HSE06": 9.2, "DD-PBE0": 9.1, "HISS": 9.0, "HSE06, relaxed": 9.2}, "range_in_decades": 0.2}}}, {"hop": "the vacancy moves", "saddles_on_the_way": 1, "film's_change": {"furthest_move": "O by 2.46 Å", "move_over_0.5_Å": "5 O", "bonds_broken": "2 In–O", "bonds_made": "3 In–O"}, "saddle": {"its_unstable_mode_moves_most": "O", "moving_O's_metals": "W at 1.89 Å (6 O), In at 2.05 Å (4 O)", "atoms_within_3.5_Å_of_the_moving_O_xyz": "O 0.00 0.00 0.00; W -1.00 -0.12 -1.60; In 1.09 -0.73 1.58; O 0.49 1.00 -2.19; O -2.30 0.92 -0.84; O -1.68 -1.70 -1.13; In 0.89 2.42 -0.75; O 2.94 -0.61 0.67; O 0.10 0.13 3.13; O 0.02 3.20 1.06; O -0.19 -1.21 -3.16; In -1.28 1.65 2.73", "imaginary_wavenumber_cm⁻¹": 74}, "end": {"metals_about_the_emptied_site": "In2W"}, "end_over_the_start_eV": {"r²SCAN": 0.77, "HSE06": 0.93, "DD-PBE0": 0.95, "HISS": 1.11, "HSE06, relaxed": 0.91}, "barrier_eV": {"r²SCAN": 1.02, "HSE06": 1.08, "DD-PBE0": 1.07, "HISS": 1.09, "HSE06, relaxed": 1.06}, "barrier's_range_across_methods": {"eV": 0.06, "percent_of_their_mean": 6}, "zero-point_change_eV": 0.0, "rates": {"100 °C": {"prefactor_THz": 2.5, "log10_of_the_rate_per_second": {"r²SCAN": -1.4, "HSE06": -2.2, "DD-PBE0": -2.1, "HISS": -2.3, "HSE06, relaxed": -2.0}, "range_in_decades": 0.9}, "250 °C": {"prefactor_THz": 2.5, "log10_of_the_rate_per_second": {"r²SCAN": 2.5, "HSE06": 2.0, "DD-PBE0": 2.1, "HISS": 1.9, "HSE06, relaxed": 2.1}, "range_in_decades": 0.6}, "400 °C": {"prefactor_THz": 2.5, "log10_of_the_rate_per_second": {"r²SCAN": 4.7, "HSE06": 4.3, "DD-PBE0": 4.4, "HISS": 4.3, "HSE06, relaxed": 4.4}, "range_in_decades": 0.5}}, "notes": ["In HISS there is little or no barrier back, so the end wouldn't last."]}, {"hop": "the vacancy moves", "saddles_on_the_way": 2, "film's_change": {"furthest_move": "O by 2.05 Å", "move_over_0.5_Å": "11 O and 1 In", "bonds_broken": "7 In–O", "bonds_made": "6 In–O and 2 W–O"}, "saddle": {"its_unstable_mode_moves_most": "O", "moving_O's_metals": "In at 2.01 Å (5 O), In at 2.07 Å (5 O), In at 2.12 Å (6 O)", "atoms_within_3.5_Å_of_the_moving_O_xyz": "O 0.00 0.00 0.00; In -0.88 1.53 0.97; In -0.47 -1.06 -1.71; In 1.63 -0.51 1.25; O 0.68 -2.39 -0.30; O 0.94 1.37 2.21; In -0.90 -2.45 1.15; O -2.77 0.70 0.36; O 0.05 -1.25 2.63; O -1.44 0.71 -2.59; O 3.18 -0.11 -0.03; O 1.12 -0.57 -2.97; O 1.47 2.02 -2.33; In 2.78 0.44 -1.98", "imaginary_wavenumber_cm⁻¹": 90}, "end": {"metals_about_the_emptied_site": "In4"}, "end_over_the_start_eV": {"r²SCAN": 0.74, "HSE06": 0.71, "DD-PBE0": 0.72, "HISS": 0.61}, "barrier_eV": {"r²SCAN": 1.06, "HSE06": 1.05, "DD-PBE0": 1.05, "HISS": 1.0, "HSE06, relaxed": 1.02}, "barrier's_range_across_methods": {"eV": 0.07, "percent_of_their_mean": 7}, "zero-point_change_eV": -0.02, "rates": {"100 °C": {"prefactor_THz": 8.6, "log10_of_the_rate_per_second": {"r²SCAN": -1.4, "HSE06": -1.2, "DD-PBE0": -1.3, "HISS": -0.5, "HSE06, relaxed": -0.9}, "range_in_decades": 0.9}, "250 °C": {"prefactor_THz": 7.9, "log10_of_the_rate_per_second": {"r²SCAN": 2.6, "HSE06": 2.8, "DD-PBE0": 2.8, "HISS": 3.3, "HSE06, relaxed": 3.0}, "range_in_decades": 0.7}, "400 °C": {"prefactor_THz": 7.6, "log10_of_the_rate_per_second": {"r²SCAN": 4.9, "HSE06": 5.0, "DD-PBE0": 5.0, "HISS": 5.4, "HSE06, relaxed": 5.2}, "range_in_decades": 0.5}}, "notes": ["At the end, relaxing in HSE06 led to another structure, with a move of 1.1 Å, so that has no value."]}]}, {"charge": "0", "start": {"vacant_O_site_in_the_perfect_film": {"its_metals_(and_how_many_O_each_has)": "W at 1.89 Å (6 O), In at 2.13 Å (5 O), In at 2.32 Å (6 O)", "Bader_charge_e": -1.22, "electron's_potential_energy_over_the_mean_at_O_eV": 0.09}, "trapped_electrons": {"of_the_highest_filled_level": "In with 3 O has 33% (and gains 0.88 e), In with 4 O has 7% (and gains 0.26 e)", "closest_of_those_metals": "In–In at 3.09 Å, against 3.17 in the perfect film"}}, "search": "12 relaxations at neighbouring places, 12 NEBs and 18 saddles", "ionising": "It can give electrons to the conduction band. In r²SCAN the lowest such way found has its top 0.33 eV over the start. That is only an upper bound, and has no rate, since the band lies well over its true edge at this k-point.", "hops": "None with a converged saddle and its electrons trapped all the way was found within about 3.5 eV, which doesn't show that there is none.", "notes": ["The search went on past any minimum in which its electrons stayed on the same two metals, or in the same lone pair of a Sn, Sb or Ge, and counted that as its own site."]}], "note_on_the_runs": "A run of rough relaxations has up to four, with the time of all and the steps of the longest.", "run_times": ["rough r²SCAN relaxations of a search, in our DFT code, 9 runs (164 atoms): 537 to 1,739 s each on 4 vCPUs (AMD EPYC, Intel Xeon).", "rough r²SCAN bands, with their saddles and descents, in our DFT code, 31 runs (164 atoms): 208 to 5,168 s each on 4 vCPUs (AMD EPYC, Intel Xeon).", "r²SCAN saddle search and single point, in our DFT code, 4 runs (164 atoms): 449 to 1,791 s each on 8 vCPUs (AMD EPYC, Intel Xeon).", "single points in HSE06, DD-PBE0, HISS, with the search for lower states, in our DFT code, 6 runs (164 atoms): 43 to 62 s each on one H100.", "HSE06 saddle search and single point, in our DFT code, 3 runs (164 atoms): 41 to 47 s each on one H100.", "r²SCAN relaxation and single point, in our DFT code, 3 runs (164 atoms): 294 to 1,017 s each on 8 vCPUs (AMD EPYC, Intel Xeon).", "HSE06 relaxation and single point, in our DFT code, 3 runs (164 atoms): 23 to 42 s each on one H100.", "the whole cell's rough r²SCAN force constants, by finite differences, in our DFT code, 4 runs (164 atoms): 178 to 231 s each on one H100."]}